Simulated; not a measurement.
{"formula": "GdAu2(SO4)4", "space_group": "C2/m", "property": "effective masses", "method": {"name": "r²SCAN without spin–orbit coupling or phonons, as the bare bands' conductivity masses, averaged over each edge's carriers at 300 K", "program": "The DFT code and BoltzTraP2 26.3.1"}, "notes": ["A carrier's mass is the harmonic mean over directions.", "The distance to the next band is the least at one k-point, among the states within 0.1 eV of the edge.", "A density-of-states mass is that of one band with both spins which would hold as many carriers.", "Spin–orbit coupling on its heavy atoms can change the masses markedly.", "The moments are held in their order, which a real crystal may have lost at 300 K. Another order, even of nearly the same energy, can halve or double a heavy mass.", "Values are capped at 50 mₑ. A heavier mass is only rough, and the interpolation's noise can make it far too light.", "Coordinates of k are in the reciprocal axes of the conventional cell.", "The remaining notes are on the crystal's structure and ground state.", "r²SCAN can choose the wrong magnetic order, or give one to a crystal that really has none."], "caution": "Some of these results are doubtful; see the notes after them.", "structure": {"cell": {"a": 8.914, "b": 8.913, "c": 8.607, "beta": 108.51}, "sites": [["Gd", "2a", 0, 0, 0], ["Au", "2c", 0, 0, 0.5], ["Au", "2d", 0, 0.5, 0.5], ["S", "8j", 0.1715, 0.2512, 0.7415], ["O", "8j", 0.0241, 0.3497, 0.6789], ["O", "8j", 0.1409, 0.1594, 0.8682], ["O", "8j", 0.1854, 0.1584, 0.6035], ["O", "8j", 0.1879, 0.1555, 0.1996]], "relaxed_in": "r²SCAN", "starting_structure": "a guess, made by putting other elements into another crystal's structure, and relaxing or resizing it with learned potentials"}, "values": {"electron_mass_mₑ": 6.6, "electron_masses_by_direction_mₑ": {"along b": 3.0, "at 3° from c": 9.1, "at 3° from the normal to the bc plane": "over 50"}, "electron_density_of_states_mass_mₑ": 9.1, "effective_density_of_conduction_states_at_300_K_per_cm3": 6.9e+20, "conduction_bottom_at": "zone-boundary point k = (0.5, 0.5, −0.5)", "distance_to_the_next_conduction_band_of_its_spin_eV": 0.2, "distance_to_the_conduction_bottom_of_the_other_spin_eV": 0.01, "hole_mass_mₑ": 4.3, "hole_masses_by_direction_mₑ": {"along b": 2.9, "at 10° from [101]": 3.2, "at 8° from [10−1]": 35}, "hole_density_of_states_mass_mₑ": 2.9, "effective_density_of_valence_states_at_300_K_per_cm3": 1.2e+20, "valence_top_at": "zone-boundary point k = (1, 0, −0.5)", "distance_to_the_next_valence_band_of_its_spin_eV": 1.46, "distance_to_the_valence_top_of_the_other_spin_eV": 1.51}, "ground_state": {"method": "r²SCAN", "program": "dft", "energy_above_hull_meV_per_atom": 0, "magnetic_order": "ferromagnetic", "kind_of_order_is_decided_in_this_method": false}, "notes_on_the_results": {"notes": ["Electrons, whose edge lies at the zone-boundary point k = (0.5, 0.5, −0.5): 2.97 mₑ along b, 9.06 at 3° from c and 230 at 3° from the normal to the bc plane, with a harmonic mean of 6.64. Their density-of-states mass, that of one band with both spins which would hold as many carriers as all their valleys do, is 9.08 mₑ. At the edge's own wavevector, the next band of its spin lies 3.32 eV higher. Among the states within 0.1 eV of the edge, that vertical distance falls to about 0.20 eV. The other spin's edge lies about 0.01 eV higher.", "The gap of these bands, 0.78 eV, is well under HSE06's, 1.98, so their edges may be other states than the real ones, or have other shapes.", "The remaining notes are on the crystal's structure and ground state.", "The magnetic order is undecided, since the lowest states are too close to rank with confidence.", "Without a U, the gap in r²SCAN of a compound with moments on an open d shell can be several times too narrow."], "on_the_method": {"known_error": "We have no test on magnets or on bands as narrow as its electrons' and holes', whose masses depend strongly on the functional, and whose real carriers often hop as small polarons."}}, "run_times": {"this_property": ["r²SCAN single point with band energies, 5 runs (23 atoms, 144 k-points, spin-polarised): from 30 s (bands at 54 k-points) to 2.1 min (bands at 320 k-points) on 16 vCPUs (Intel Xeon), summing to 6.2 min.", "BoltzTraP2, band interpolation and Boltzmann transport (23 atoms, 4 bands, 311 irreducible k-points): 5 s on 4 vCPUs (AMD EPYC).", "Together these used 1.7 vCPU-hours."]}}